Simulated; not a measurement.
{"formula": "VRh3In2", "space_group": "P4/mmm", "property": "plasma frequency and Fermi velocity", "method": {"name": "r²SCAN", "program": "The DFT code and BoltzTraP2 26.3.1", "known_error": "In our tests on 28 metals, its plasma frequencies missed the measured ones by 13% in the median and were mostly too high, most of all in the magnets Fe and FeSn, at 1.7 and 2.6 times the measured."}, "notes": ["BoltzTraP2 interpolated the bands from 280 irreducible k-points. The sums over the Fermi surface are at 300 K, without spin–orbit coupling, averaged over magnetic domains. The plasma frequency is Drude's, unscreened. All electrons are taken to have one mean free path λ, which isn't calculated. Correlations that make electrons heavier are left out.", "These are the figures of the magnetic order that is given, and can change much with that order.", "The remaining notes are on the crystal's structure and ground state.", "r²SCAN can give a metal moments that are too large, or that the real one lacks, and can choose the wrong order."], "caution": "The crystal's structure or ground state is in some doubt; see the notes after the results.", "values": {"plasma_frequency_eV": 2.8, "rms_fermi_velocity_1e5_m_per_s": 3.0, "resistivity_times_mean_free_path_1e-16_ohm_m2": 21.0, "lowest_plasma_frequency_eV": 2.21, "highest_plasma_frequency_eV": 3.7, "resistivity_times_mean_free_path_along_best_axis_1e-16_ohm_m2": 14.0, "resistivity_times_mean_free_path_along_worst_axis_1e-16_ohm_m2": 28.1}, "structure": {"cell": {"a": 2.995, "c": 10.408}, "sites": [["V", "1a", 0, 0, 0], ["Rh", "1d", 0.5, 0.5, 0.5], ["Rh", "2h", 0.5, 0.5, 0.1466], ["In", "2g", 0, 0, 0.3273]], "relaxed_in": "r²SCAN", "starting_structure": "a guess, made by putting other elements into a known structure and scaling its cell"}, "ground_state": {"method": "r²SCAN", "program": "dft", "energy_above_hull_meV_per_atom": 35, "magnetic_order": "antiferromagnetic"}, "notes_on_the_results": {"notes": ["The plasma frequency is 2.21 eV in the ab plane and 3.70 along c, with a root mean square of 2.80. On their own k-mesh, these sums have 0.52 states per eV and atom at the Fermi level.", "The resistivity times λ is 28.1 × 10⁻¹⁶ Ω m² in the ab plane and 14.0 along c, with a harmonic mean of 21.0.", "The remaining notes are on the crystal's structure and ground state.", "The crystal's relaxation moved far from the starting structure.", "In its magnetic order, a distortion strains the crystal by up to 0.2% and shifts atoms by up to 0.10 Å, which is averaged out in the structure that is given."]}, "run_times": {"this_property": ["r²SCAN single point with band energies, 7 runs (24 atoms, 288 k-points, spin-polarised): from 65 s (bands at 48 k-points) to 2.5 min (bands at 160 k-points) on 16 vCPUs (AMD EPYC), summing to 13 min.", "BoltzTraP2, band interpolation and Boltzmann transport, 3 runs (24 atoms, 32 bands): from 5 s (48 irreducible k-points) to 6 s (280 irreducible k-points) on 4 vCPUs (AMD EPYC), summing to 16 s.", "Together these used 3.5 vCPU-hours."]}}